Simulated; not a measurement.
{"reaction": "PtH2(CH3)Cp + BH3 → PtH3Cp + BH2CH3", "what": "Exchange of ligands in the gas: CH3 on Pt changes places with H on the B of BH3.", "abbreviations": {"Cp": "cyclopentadienyl, C5H5"}, "about": "One reaction of two uncharged molecules in the gas. The first is a precursor for atomic layer or chemical vapour deposition, a fragment of one or the product of its earlier exchanges, and the other a co-reactant, etchant, by-product or radical that it may meet. Such reactions run where doses overlap, and are only analogues of those on a surface. The reaction was listed by rule, so the same pair may react faster in another way, and its molecules may never have been made. Each is taken as a monomer, though some, such as BH3 and many of Al's, dimerise. Formulas show which atoms are joined, and no multiple bonds.", "method": {"program": "PySCF 2.15.1, in Gaussian basis sets with density fitting. Elements beyond Kr have scalar-relativistic core potentials, and lighter ones no relativity.", "search": "The learned potential OrbMol-v2 searched each molecule's shapes, conformers and spins. It sought the path from random guesses with the bonds half made, and by drawing the free molecules together, and followed each saddle down on both sides. Isomers of one complex are taken to interconvert freely.", "structures": "The lowest few forms of each molecule and the lowest path's saddles were relaxed in ωB97X-D3(BJ), in def2-TZVP with def2-SVP on C and H. So were that path's intermediates, and the reactants' complex and the deepest one where the potential binds them by over 34 kJ/mol, in one whole spin. That functional also gave the harmonic vibrations (by finite differences), the dipoles, the Mayer bond orders and the Hirshfeld charges, whose free atoms are spherical, spin-restricted Hartree–Fock ones.", "energies": "Single points on those structures in def2-TZVPD, with no counterpoise correction. ωB97M-V is the main method, and each molecule has the spin that is lowest in it. Open shells are unrestricted, and so is a singlet saddle, pair's complex or molecule with a partly filled d shell, where ωB97X-D3(BJ) finds that lower. Those states were tested for stability only in that functional, from which the others start. The d⁰ molecules of Cr, Ru and Os were tested too, unless a doubt says otherwise, but are taken as open shells only where all four functionals prefer that by 8 kJ/mol or more, since exact exchange favours it. Other singlet molecules are restricted and untested. r²SCAN has no exact exchange, and usually puts barriers too low. Spin–orbit coupling is left out, but for the levels of free O, OH and halogen atoms, which are from separate first-order PBE0 runs in our DFT code.", "CCSD(T)": "On restricted Hartree–Fock orbitals with a frozen core, in def2-TZVPP, plus MP2's change on going to def2-QZVPP. It isn't extrapolated to a complete basis. Transition metals' outer s and p shells, and the d shells of Ga to Br and In to I, are correlated in these valence bases with no counterpoise correction, which overbinds their saddles and complexes (by up to 26 kJ/mol, or 39%, in a few tests in MP2).", "thermal_terms": "Ideal gases at 1 bar, of rigid rotors with unscaled harmonic vibrations, each in one conformer. The entropy of modes under about 100 cm⁻¹ is damped by Grimme's formula. All the methods share these terms.", "rates": "Transition-state theory from the free reactants over each saddle, with Eckart's tunnelling. That is in series with their meeting, as hard spheres 5 Å across, and with the products' parting, by detailed balance with such a meeting (or for a single product, with its falling apart at kT/h). They're forward rates, in the limit of high pressure, with any complex in a steady state. An error of 10 kJ/mol changes one eightfold at 300 °C. The shared entropies' error can be tenfold too, and isn't in the spread."}, "known_errors": ["Against measurements on small molecules, ωB97M-V missed three of our five marks. Its reaction enthalpies are off by 7 kJ/mol on average (8%) in 27 cases with no transition metal, which passed, and by 20 (24%) in 14 with one, which missed. Its 16 rates of abstraction are off threefold on average, which passed. Its 12 other rates are off twentyfold, and their changes between like cases by 106%, which missed. The worst are its only two of transition metals: Ti(NMe2)4 with NH3 is ten million times too slow, for no known reason, and Fe(CO)4 with H2, which changes spin, 20,000 times too fast. Its 20 activation energies are off by 7 kJ/mol (42%), which missed. In that order CCSD(T), which lacks that Ti case, is off by 6%, 16%, elevenfold, eightfold and 21%. Four more cases have no calculated rate. Nearly all the rates are of silanes and germanes, and none is of Mo, W, Ru, Rh or Ir, nor of an exchange between centres, a silylation, an addition to an oxo or a transfer of O.", "In 47 random cases with a rate, most of them small, a separate search from other random starts gave one over ten times higher in 1 (2%), by 300,000 times, and over ten times lower in 2.", "DFT refines only the potential's lowest saddle for a stage, unless that fails. "], "molecules": {"PtH2(CH3)Cp": {"spin": "singlet", "reacting_bonds": ["Pt–C 2.06 Å, order 0.91"], "charges_e": ["Pt +0.34"], "dipole_D": 1.7, "symmetry_number": 1}, "BH3": {"spin": "singlet", "reacting_bonds": ["B–H 1.20 Å, order 0.98"], "charges_e": ["B +0.18"], "dipole_D": 0.0, "symmetry_number": 6}, "PtH3Cp": {"spin": "singlet", "reacting_bonds": ["Pt–H 1.55 Å, order 0.88"], "charges_e": ["Pt +0.25"], "dipole_D": 2.07, "symmetry_number": 1}, "BH2CH3": {"spin": "singlet", "reacting_bonds": ["B–C 1.56 Å, order 1.16"], "charges_e": ["B +0.18"], "dipole_D": 0.71, "symmetry_number": 1}}, "reaction_enthalpy_at_298_K_kJ_mol": {"ωB97M-V": -85.2, "PW6B95-D3(BJ)": -82.5, "PBE0-D3(BJ)": -85.9, "r²SCAN-D4": -85.1, "CCSD(T)": -76.9, "range": "9.0 kJ/mol, 11% of their mean size", "signs": "agree"}, "of_which_zero_point_kJ_mol": 0.5, "ωB97M-V_reaction_free_energy_at_1_bar_kJ_mol": {"100 °C": -99.3, "200 °C": -103.1, "300 °C": -106.9, "400 °C": -110.7}, "paths": [{"whole_spin": "singlet", "tries": 176, "path": "The lowest found. A lower one may exist.", "stages": [{"saddle_between": "the reactants' complex and an intermediate with both the old and the new bonds, by descents in DFT", "imaginary_mode_cm-1": "286i", "enthalpy_over_the_free_reactants_at_298_K_kJ_mol": {"ωB97M-V": 66.1, "PW6B95-D3(BJ)": 56.6, "PBE0-D3(BJ)": 50.5, "r²SCAN-D4": 45.7, "CCSD(T)": 69.4, "range": "23.7 kJ/mol, 41% of their mean size", "signs": "agree"}, "of_which_zero_point_kJ_mol": 8.2, "entropy_at_298_K_J_mol_K": -139.3, "parting": ["Pt–C 2.10 Å, order 0.79", "B–H 1.22 Å, order 0.86"], "forming": ["Pt–H 2.11 Å, order 0.07", "B–C 2.41 Å, order 0.21"], "other_bonds_between_the_two": ["Pt–B 2.49 Å, order 0.20"], "charge_on_the_first_reactants_atoms_e": 0.18, "structure_Å": "Pt 0.00 0.00 0.00; C -1.23 1.68 -0.32; H -0.62 2.53 -0.64; H -1.89 1.36 -1.15; H -1.90 2.03 0.48; C 0.32 -2.38 1.26; H 0.90 -2.51 2.17; C -1.05 -2.29 1.16; H -1.77 -2.33 1.98; C -1.39 -1.99 -0.22; H -2.40 -1.92 -0.63; C -0.20 -2.05 -0.98; H -0.12 -1.99 -2.07; C 0.89 -2.12 -0.05; H 1.94 -2.25 -0.32; H 0.50 0.38 -1.38; H 1.08 1.03 0.37; B -0.98 1.11 2.01; H -0.26 0.13 2.09; H -0.49 2.16 2.28; H -2.15 0.91 2.18"}], "lowest_complexes_found": [{"what": "the reactants' complex", "enthalpy_over_the_free_reactants_at_298_K_kJ_mol": {"ωB97M-V": -34.9, "PW6B95-D3(BJ)": -43.5, "PBE0-D3(BJ)": -51.4, "r²SCAN-D4": -51.4, "range": "16.5 kJ/mol, 36% of their mean size", "signs": "agree"}, "entropy_at_298_K_J_mol_K": -140.3, "parting": ["Pt–C 2.06 Å, order 0.92", "B–H 1.20 Å, order 0.97"], "forming": ["Pt–H 2.86 Å, order 0.00", "B–C 3.17 Å, order 0.00"], "other_bonds_between_the_two": ["Pt–B 2.58 Å, order 0.23", "H–B 1.50 Å, order 0.28"], "charge_on_the_first_reactants_atoms_e": 0.34}]}], "rates": {"°C": [100, 200, 300, 400], "log10_rate_constant_cm3_per_molecule_and_s": {"ωB97M-V": [-23.0, -20.9, -19.5, -18.5], "PW6B95-D3(BJ)": [-21.6, -19.8, -18.6, -17.7], "PBE0-D3(BJ)": [-20.8, -19.2, -18.1, -17.3], "r²SCAN-D4": [-20.1, -18.6, -17.6, -16.9], "CCSD(T)": [-23.4, -21.2, -19.8, -18.7], "range": [3.3, 2.6, 2.2, 1.8]}, "ωB97M-V_log10_chance_per_collision": [-13.7, -11.7, -10.4, -9.4], "ωB97M-V_limited_at_300_°C_by": "a saddle", "ωB97M-V_tunnelling_factor_at_the_highest_saddle": [1.1, 1.0, 1.0, 1.0]}, "doubts": ["Some of these results are doubtful; see the notes after them."], "notes_on_the_results": {"doubts": ["DFT didn't confirm the potential's lowest saddle for a stage of the singlet path, so the one given is from its next, which was up to 39 kJ/mol higher.", "In DFT the singlet path stops at an intermediate, and the rest of the way wasn't followed, so a higher saddle may have been missed."]}, "run_times": ["search over shapes, conformers and spins, with the learned potential OrbMol-v2, 4 runs (4 to 17 atoms): 12 to 86 s each on 4 vCPUs (AMD EPYC, Intel Xeon).", "ωB97X-D3(BJ) relaxations and vibrations, and single points in four functionals, in PySCF, 2 runs (14 to 17 atoms): 737 to 812 s each on 8 vCPUs (AMD EPYC, Intel Xeon).", "ωB97X-D3(BJ) relaxations and vibrations, and single points in four functionals, in PySCF, 2 runs (4 to 7 atoms): 14 to 70 s each on 4 vCPUs (AMD EPYC, Intel Xeon).", "search for a reaction's path, with the learned potential OrbMol-v2, 2 runs (21 atoms): 715 to 828 s each on 16 vCPUs (AMD EPYC).", "ωB97X-D3(BJ) saddle search and vibrations, and single points in four functionals, in PySCF (21 atoms): 8,047 s on 8 vCPUs (AMD EPYC).", "ωB97X-D3(BJ) relaxation of a complex, its vibrations, and single points in four functionals, in PySCF (21 atoms): 2,136 s on 8 vCPUs (Intel Xeon).", "CCSD(T) in a triple-zeta basis, and MP2 in that and a quadruple-zeta one, in PySCF, 2 runs (17 to 21 atoms): 3,691 to 5,570 s each on 32 vCPUs (AMD EPYC).", "CCSD(T) in a triple-zeta basis, and MP2 in that and a quadruple-zeta one, in PySCF, 2 runs (4 to 7 atoms): 5 to 24 s each on 4 vCPUs (AMD EPYC).", "CCSD(T) in a triple-zeta basis, and MP2 in that and a quadruple-zeta one, in PySCF (14 atoms): 1,393 s on 16 vCPUs (AMD EPYC)."]}